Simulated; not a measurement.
{"property": "ideal tensile strength", "host": "NiGe", "host_structure": "MnP-type", "load": "tension along [0 1 0]", "series": ["Ideal strengths of MnP-type NiGe", "The ideal strength of MnP-type crystals in tension along [0 1 0]"], "definition": "The crystal is stretched along [0 1 0], which is z, with its atoms and the other five stresses relaxed. The x axis is along [1 0 0]. The ideal strength is the first peak of the true stress against the engineering strain, along a path that keeps the cell's periodicity and the symmetry that the load leaves. It is an upper bound for a crystal with no defects, and real ones usually fail far below it.", "method": "r²SCAN, PBEsol and RPBE each relaxed the crystal and followed its own path, in VASP 6.6.1 (a patched build), in a cell of 8 atoms with 864 k-points and Methfessel–Paxton smearing of 0.2 eV. All values are from plane waves to 600 eV and the PAW datasets Ni_sv_GW and Ge_d_GW. Stresses were corrected for the basis's Pulay stress. An optimiser of ours relaxed whatever the load's symmetry leaves free, until what was left should change the stress by about 1% or 0.02 GPa, though a point, even the peak, can be some 6% high where the crystal is about to give way. The highest point was then nudged, within that symmetry, and relaxed again more tightly. A fall of under 2% or 0.12 GPa isn't counted as a peak. The peak is the highest calculated point, so its strain can be off by half a step, and its stress can be about 2% low. The runs had no spin, and at the highest stress a start from parallel moments found no lower state. r²SCAN's path was tested near its highest stress, and further back if it was unstable there. The test took the phonons by finite displacements (Phonopy), at the 4 wavevectors of a supercell of 32 atoms with 108 k-points, and long waves in every direction from the elastic constants under that stress. It misses instabilities at other wavevectors, and any that has healed by that strain. Wavevectors are in the conventional cell's reciprocal vectors. There is no spin–orbit coupling, zero-point motion or temperature.", "known_errors": "On the cases calculated so far, the main method missed its check against published measurements, most of them taken from abstracts or at second hand: the limit in tension should be at least the strength of the best whiskers, nanowires and sheets, and was 2.4 times that at the median of 31 axes. But it was over 10% below in 5, mostly fcc metals along [1 1 0], whose measurements are themselves doubtful. Over all, the order was right in 84% of the pairs whose measurements differ by over 30%. In a sample of cases, a finer k-mesh with less smearing moved most peaks by under 1%, but several metals' by up to 7%. Where a curve pauses, the mesh can also decide whether that pause counts as the first peak, and so change the value severalfold. Single points in a second code, our DFT code, on the same structures gave most peak stresses within 2%, and all over 1 GPa within 6%. A metal's first slope is less certain than its peak. ", "peak_stress_GPa": {"r2SCAN": 12.7, "PBEsol": 13.6, "RPBE": 12.3}, "agreement": "The methods span 1.3 GPa, or 10% of their mean size.", "strain_at_the_peak_percent": {"r2SCAN": 11.9, "PBEsol": 15.9, "RPBE": 16.2}, "how_the_path_ends": {"r2SCAN, PBEsol and RPBE": "The stress passes through a smooth peak."}, "earlier_instability": "In r²SCAN no tested phonon or long wave is clearly unstable at a strain of 11.2%, where the stress is 97% of its highest.", "peak_stress_over_modulus_under_this_load_r2SCAN": 0.111, "unstrained_crystal": {"space_group": "Pnma (62)", "conventional_cell_to_which_the_indices_refer": {"r2SCAN": {"a_ang": 5.311, "b_ang": 3.453, "c_ang": 5.795}, "PBEsol": {"a_ang": 5.313, "b_ang": 3.452, "c_ang": 5.728}, "RPBE": {"a_ang": 5.435, "b_ang": 3.527, "c_ang": 5.887}}, "modulus_under_this_load_from_the_elastic_constants_r2SCAN_GPa": 115, "the_same_from_a_parabola_through_the_path's_first_three_points_r2SCAN_GPa": 120, "structure_r2SCAN": {"cell_ang": [[5.311, 0.0, 0.0], [0.0, 0.0, 3.453], [0.0, -5.795, 0.0]], "atoms_ang": ["Ni 0.028 -1.113 0.863", "Ni 2.627 -4.010 2.590", "Ni 5.282 -4.682 2.590", "Ni 2.684 -1.785 0.863", "Ge 1.010 -3.397 0.863", "Ge 1.646 -0.500 2.590", "Ge 4.301 -2.397 2.590", "Ge 3.665 -5.295 0.863"]}}, "path_r2SCAN": {"columns": ["strain_percent", "stress_GPa", "energy_meV_per_atom", "volume_change_percent", "strain_along_x_percent", "strain_along_y_percent", "the_Ni–Ni_bond_that_stretches_most_ang"], "rows": ["0.0 | 0.01 | 0.0 | 0.0 | 0.0 | 0.0 | 2.817", "1.0 | 1.19 | 0.5 | 0.3 | -0.4 | -0.3 | 2.827", "2.5 | 2.89 | 3.0 | 0.7 | -1.1 | -0.6 | 2.844", "5.0 | 5.72 | 11.7 | 1.3 | -2.3 | -1.2 | 2.875", "7.5 | 8.58 | 25.9 | 2.1 | -3.3 | -1.9 | 2.908", "8.8 | 9.99 | 35.0 | 2.5 | -3.7 | -2.2 | 2.928", "10.0 | 11.3 | 45.3 | 2.9 | -4.1 | -2.5 | 2.949", "11.2 | 12.4 | 56.7 | 3.3 | -4.5 | -2.8 | 2.969", "11.9 | 12.7 | 62.7 | 3.4 | -4.7 | -3.0 | 2.981", "12.2 | 12.4 | 65.8 | 3.8 | -5.4 | -2.2 | 3.039", "12.5 | 9.27 | 53.2 | 5.7 | -9.2 | 3.5 | 3.574"]}, "tests_of_stability_r2SCAN": {"columns": ["strain_percent", "lowest_phonon", "stiffness_of_the_softest_long_wave_GPa"], "rows": ["11.2 | 1.95 THz at Γ | 24.2"]}, "path_PBEsol_strain_percent_and_stress_GPa": "0.0 -0.01; 1.0 1.07; 2.5 2.61; 5.0 5.1; 7.5 7.79; 10.0 10.0; 12.5 11.8; 15.0 13.4; 15.9 13.6; 16.2 13.5; 16.9 13.2; 17.5 12.2", "path_RPBE_strain_percent_and_stress_GPa": "0.0 0.01; 1.0 0.86; 2.5 2.21; 5.0 4.44; 7.5 6.5; 10.0 8.43; 12.5 10.2; 15.0 11.7; 16.2 12.3; 17.5 12.2; 20.0 7.56", "at_the_highest_stress_r2SCAN": {"space_group": "Pnma (62)", "stresses_xx_yy_zz_yz_xz_xy_GPa_tension_positive": [-0.01, -0.02, 12.7, 0.0, 0.0, 0.0], "bonds_in_the_cell_with_their_lengths_unstrained_and_here_ang": ["4 Ni–Ni: 2.82 to 2.98", "8 Ni–Ge: 2.44 to 2.50", "8 Ni–Ge: 2.39 to 2.44", "4 Ni–Ge: 2.32 to 2.35", "4 Ni–Ge: 2.49 to 2.47", "4 Ni–Ni: 2.74 to 2.59"], "structure": {"cell_ang": [[5.059, 0.0, 0.0], [0.0, 0.0, 3.863], [0.0, -5.62, 0.0]], "atoms_ang": ["Ni 0.043 -1.135 0.966", "Ni 2.487 -3.944 2.897", "Ni 5.017 -4.485 2.897", "Ni 2.572 -1.675 0.966", "Ge 0.987 -3.413 0.966", "Ge 1.543 -0.603 2.897", "Ge 4.072 -2.206 2.897", "Ge 3.517 -5.016 0.966"]}}, "run_times": ["r²SCAN relaxation of the crystal, in VASP (8 atoms): 1,805 s on 32 vCPUs (AMD EPYC).", "r²SCAN relaxations along the path, in VASP, 10 runs (8 atoms): 1,206 to 2,985 s each on 32 vCPUs (AMD EPYC, Intel Xeon).", "r²SCAN single point at the peak, and a trial of moments, in VASP (8 atoms): 695 s on 32 vCPUs (AMD EPYC).", "r²SCAN phonons and stiffness of the unstrained crystal, in VASP (32 atoms): 21,262 s on 32 vCPUs (Intel Xeon).", "r²SCAN phonons and stiffness of the strained crystal, in VASP (32 atoms): 30,052 s on 32 vCPUs (AMD EPYC).", "PBEsol relaxation of the crystal, in VASP (8 atoms): 539 s on 32 vCPUs (AMD EPYC).", "PBEsol relaxations along the path, in VASP, 2 runs (8 atoms): 1,204 to 1,295 s each on 32 vCPUs (AMD EPYC).", "RPBE relaxation of the crystal, in VASP (8 atoms): 363 s on 32 vCPUs (AMD EPYC).", "RPBE relaxations along the path, in VASP, 3 runs (8 atoms): 543 to 1,412 s each on 32 vCPUs (AMD EPYC, Intel Xeon)."]}